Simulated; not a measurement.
{"formula": "BaBiAs", "space_group": "P2_1/m", "property": "Bader charges", "method": {"name": "r²SCAN+rVV10, with Bader's analysis of the density", "program": "our DFT code", "known_error": "In our tests on over 100 crystals, our DFT code's and VASP's mean charges of an element differed by 0.01 e in the median, and by about 0.3 e at most, in perchlorates, where our DFT code's match a calculation with all the electrons."}, "notes": ["A Bader charge is not an oxidation state: in a salt it's usually smaller, and in an alloy it also counts how the atoms share the space.", "Our own script averages the atoms' charges, and gives any maximum of the density on a bond between two like atoms of a non-metal or metalloid to those atoms.", "Electrons between the atoms, as in an electride, count as an atom's unless the density has a maximum there.", "The values leave out spin–orbit coupling."], "structure": {"cell": {"a": 4.652, "b": 4.438, "c": 10.034, "beta": 102.46}, "sites": [["Ba", "2e", 0.0913, 0.25, 0.1942], ["Bi", "2e", 0.7194, 0.25, 0.4916], ["As", "2e", 0.471, 0.25, 0.936]], "relaxed_in": "r²SCAN+rVV10", "starting_structure": "a guess, made by putting other elements into another crystal's structure, and relaxing or resizing it with learned potentials"}, "values": {"mean_charges_e": {"Ba": 1.3, "Bi": -0.47, "As": -0.83}, "mean_basin_volumes_Å3": {"Ba": 28.7, "Bi": 40.2, "As": 32.3}}, "ground_state": {"method": "r²SCAN+rVV10", "program": "our DFT code", "energy_above_hull_meV_per_atom": 1, "magnetic_order": "none"}, "run_times": {"this_property": ["Our DFT code, r²SCAN+rVV10 single point with Bader charges (6 atoms, 432 k-points): 11 s on 16 vCPUs (AMD EPYC)."]}}